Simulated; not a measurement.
{"title": "Ordered monolayers of R–SH (R = butyl) on bare Ni(111)", "method": "Plane-wave PAW DFT in VASP 6.6.1, at 0 K with no vibrations. rev-vdW-DF2 relaxed the structures, and r²SCAN+rVV10, optB88-vdW and BEEF-vdW are single points on those. The three vdW-DFs use VASP's recommended PAW datasets at 500 eV, and r²SCAN+rVV10 harder ones at 600 eV. The single points have real-space projectors, a dipole correction and on a metal a finer mesh of k-points than the relaxations. Smearing is Gaussian, of 0.15 eV on a metal and otherwise 0.03, and energies are extrapolated to none. At each density, rigid molecules with extended chains were packed from random starts, the learned potential PET-MAD-S with D3 relaxed and varied the best of those, and DFT relaxed the lowest few. The free molecule is the lowest of up to four conformers, with its chain extended. The face is a ferromagnet, with collinear spins.", "known_errors": "This kind of calculation missed our marks against measured monolayers, each of which was compared at its measured density, or else at the one with the lowest energy per molecule. For 33 layers the change of work function was off by 0.5 to 0.6 eV (69 to 87%, by the functional), mostly too negative, which is about as poor as guessing one value. Only 8 of those were measured from a clean face, and there rev-vdW-DF2 was off by 0.4 eV (56%). The tilts of 22 were off by 23° (109%), mostly too large. The thicknesses of 13 were off by 18%, and the densities of 18 by 19%, both mostly too small. The energies are unchecked. A second, harder search of 55 random layers found a packing over 0.1 eV lower for 3 of them, by up to 0.3 eV (16%). It moved their changes of work function, which depend strongly on the packing, by about 0.14 eV (12%) on average, and by up to 1.6 eV. Finer k-points moved 16 layers' energies by at most 0.02 eV (0.3% on average). The layer is a perfect crystal with at most three molecules in its cell, on a flat face. So small a cell can space the heads unevenly, which overstates a layer's crowding. A real layer has disordered chains, domains and pinholes, and may rebuild the face, as thiolates do on Cu, Ag and Au by binding adatoms. The search started from the stated form of the head, with acidic protons free to move, so another form may be lower. No barrier to forming the layer, or to its falling apart, was calculated. The energies leave out the entropy that a gas loses on binding, and any solvent, so they don't by themselves say which density forms. ", "face": {"name": "bare Ni(111)", "made": "The slab was cut from the bulk crystal, with 4 atomic layers. The lowest 2 are held at the bulk's places. It keeps the lattice constants of r²SCAN+rVV10, and was relaxed again in each layer's own cell."}, "molecule": {"formula": "C₄H₁₀S", "smiles": "SCCCC", "R": "butyl"}, "equation": "R–SH → RS* + ½ H₂", "notation": "* marks what is on the face, and a negative energy is downhill from the clean face and the gas. A tilt is from the face's normal, and the thickness runs from the clean face's highest atom to each molecule's highest, both other than H, and is averaged over the cell's molecules. The change of work function is that of the vacuum level over the face, against that under the slab. The change of moment is the whole cell's spin less the clean slab's, and is uncertain by about 0.2 μB, a third of a thiolate's.", "layers": [{"molecules_per_nm²": 5.5, "area_per_molecule_Å²": 18.2, "molecules_in_the_cell": 2, "k_points": "5×10, and 4×7 in r²SCAN+rVV10", "energy_of_the_equation_per_molecule_eV": {"rev-vdW-DF2": -1.92, "r²SCAN+rVV10": -2.07, "optB88-vdW": -1.99, "BEEF-vdW": -1.39}, "energy_per_area_in_rev-vdW-DF2_eV_per_nm²": -10.5, "change_of_work_function_eV": {"rev-vdW-DF2": -1.79, "r²SCAN+rVV10": -1.62, "optB88-vdW": -1.73, "BEEF-vdW": -1.59}, "change_of_moment_per_molecule_μB": {"rev-vdW-DF2": -0.3, "r²SCAN+rVV10": -0.3, "optB88-vdW": -0.3, "BEEF-vdW": -0.3}, "work_function_of_the_clean_slab_eV": {"rev-vdW-DF2": 5.37, "r²SCAN+rVV10": 5.02, "optB88-vdW": 5.38, "BEEF-vdW": 5.28}, "tilt_of_each_tail_degrees": [25, 19], "thickness_Å": 6.6, "gauche_bonds_within_the_cell's_tails": 0, "each_molecule's_bonds_to_the_face_Å": ["S–Ni 2.17, S–Ni 2.19, S–Ni 2.77", "S–Ni 2.16, S–Ni 2.19, S–Ni 2.33"], "packings_relaxed_with_the_potential": 80, "DFT's_other_packings_above_it_eV_per_molecule": [0.03, 0.04]}, {"molecules_per_nm²": 4.81, "area_per_molecule_Å²": 20.8, "molecules_in_the_cell": 1, "k_points": "10×10, and 7×7 in r²SCAN+rVV10", "energy_of_the_equation_per_molecule_eV": {"rev-vdW-DF2": -1.94, "r²SCAN+rVV10": -2.06, "optB88-vdW": -2.02, "BEEF-vdW": -1.47}, "energy_per_area_in_rev-vdW-DF2_eV_per_nm²": -9.3, "change_of_work_function_eV": {"rev-vdW-DF2": -1.67, "r²SCAN+rVV10": -1.52, "optB88-vdW": -1.62, "BEEF-vdW": -1.47}, "change_of_moment_per_molecule_μB": {"rev-vdW-DF2": -0.5, "r²SCAN+rVV10": -0.3, "optB88-vdW": -0.5, "BEEF-vdW": -0.4}, "work_function_of_the_clean_slab_eV": {"rev-vdW-DF2": 5.37, "r²SCAN+rVV10": 5.0, "optB88-vdW": 5.38, "BEEF-vdW": 5.28}, "tilt_of_each_tail_degrees": [30], "thickness_Å": 6.3, "gauche_bonds_within_the_cell's_tails": 0, "each_molecule's_bonds_to_the_face_Å": ["S–Ni 2.17, S–Ni 2.17, S–Ni 2.59"], "packings_relaxed_with_the_potential": 54, "DFT's_other_packings_above_it_eV_per_molecule": [0.04, 0.04]}, {"molecules_per_nm²": 3.85, "area_per_molecule_Å²": 26.0, "molecules_in_the_cell": 1, "k_points": "7×10, and 5×8 in r²SCAN+rVV10", "energy_of_the_equation_per_molecule_eV": {"rev-vdW-DF2": -1.93, "r²SCAN+rVV10": -2.08, "optB88-vdW": -1.97, "BEEF-vdW": -1.37}, "energy_per_area_in_rev-vdW-DF2_eV_per_nm²": -7.4, "change_of_work_function_eV": {"rev-vdW-DF2": -1.91, "r²SCAN+rVV10": -1.86, "optB88-vdW": -1.88, "BEEF-vdW": -1.74}, "change_of_moment_per_molecule_μB": {"rev-vdW-DF2": -0.4, "r²SCAN+rVV10": -0.3, "optB88-vdW": -0.4, "BEEF-vdW": -0.4}, "work_function_of_the_clean_slab_eV": {"rev-vdW-DF2": 5.37, "r²SCAN+rVV10": 5.01, "optB88-vdW": 5.39, "BEEF-vdW": 5.28}, "tilt_of_each_tail_degrees": [59], "thickness_Å": 4.9, "gauche_bonds_within_the_cell's_tails": 0, "each_molecule's_bonds_to_the_face_Å": ["S–Ni 2.16, S–Ni 2.19, S–Ni 2.22"], "packings_relaxed_with_the_potential": 52, "DFT's_other_packings_above_it_eV_per_molecule": [0.06, 0.09]}], "between_the_densities": {"molecules_per_nm²_with_the_lowest_energy_per_molecule": {"rev-vdW-DF2": 4.81, "r²SCAN+rVV10": 3.85, "optB88-vdW": 4.81, "BEEF-vdW": 4.81}, "one_density_is_within_0.05_eV_of_the_lowest_in_every_method": true, "energy_of_each_added_molecule_eV": {"from 3.85 to 4.81 per nm²": {"rev-vdW-DF2": -2.0, "r²SCAN+rVV10": -2.0, "optB88-vdW": -2.2, "BEEF-vdW": -1.8}, "from 4.81 to 5.50 per nm²": {"rev-vdW-DF2": -1.7, "r²SCAN+rVV10": -2.1, "optB88-vdW": -1.8, "BEEF-vdW": -0.8}}, "note": "An added molecule's energy is a small difference between two layers, which magnifies their errors several times."}, "structure_of_one_layer": {"molecules_per_nm²": 4.81, "cell_Å": [[-2.45, 4.244, 0.0], [-4.901, 0.0, 0.0], [0.0, 0.0, 30.0]], "atoms_Å": ["Ni -3.68 3.54 1.00 held", "Ni -2.45 2.83 3.00 held", "Ni -6.13 2.12 5.01", "Ni -4.91 1.41 7.00", "Ni -2.45 1.41 1.00 held", "Ni -1.23 0.71 3.00 held", "Ni -7.35 4.24 5.01", "Ni -6.14 3.53 6.98", "Ni -6.13 3.54 1.00 held", "Ni -4.90 2.83 3.00 held", "Ni -3.67 2.13 5.05", "Ni -2.48 1.42 7.10", "Ni -4.90 1.41 1.00 held", "Ni -3.68 0.71 3.00 held", "Ni -4.89 4.25 5.02", "Ni -3.68 3.51 7.10", "S -1.58 0.51 8.85", "C -2.85 -0.23 10.00", "C -2.14 -0.92 11.15", "C -3.13 -1.56 12.14", "C -2.42 -2.18 13.34", "H -3.48 -0.94 9.43", "H -3.49 0.60 10.34", "H -1.47 -1.69 10.75", "H -1.50 -0.20 11.69", "H -3.85 -0.80 12.49", "H -3.72 -2.32 11.61", "H -1.67 -2.92 13.02", "H -3.12 -2.68 14.02", "H -1.88 -1.40 13.93"]}, "run_times": ["rev-vdW-DF2 relaxation of a molecule in VASP, with the learned potential PET-MAD-S choosing the steps, 2 runs (15 atoms): 190 to 277 s each on 32 vCPUs (AMD EPYC).", "single points of a molecule in VASP, in rev-vdW-DF2, optB88-vdW, BEEF-vdW (15 atoms): 207 s on 32 vCPUs (Intel Xeon).", "single points of a molecule in VASP, in r²SCAN+rVV10 (15 atoms): 176 s on 32 vCPUs (Intel Xeon).", "rev-vdW-DF2 relaxation of a molecule in VASP, with the learned potential PET-MAD-S choosing the steps (2 atoms): 160 s on 8 vCPUs (AMD EPYC).", "single points of a molecule in VASP, in rev-vdW-DF2, optB88-vdW, BEEF-vdW (2 atoms): 206 s on 8 vCPUs (AMD EPYC).", "single points of a molecule in VASP, in r²SCAN+rVV10 (2 atoms): 183 s on 8 vCPUs (AMD EPYC).", "search over packings with the learned potential PET-MAD-S and D3 (56 atoms): 290 s on 32 vCPUs (AMD EPYC).", "rev-vdW-DF2 relaxation in VASP, with the learned potential PET-MAD-S choosing the steps, 3 runs (56 atoms): 2,596 to 4,869 s each on 32 vCPUs (AMD EPYC).", "rev-vdW-DF2 relaxation in VASP, with the learned potential PET-MAD-S choosing the steps, 13 runs (16 to 34 atoms): 667 to 6,934 s each on 16 vCPUs (AMD EPYC).", "single points in VASP, in rev-vdW-DF2, optB88-vdW, BEEF-vdW, with spin, 8 runs (16 to 56 atoms): 1,843 to 7,040 s each on 32 vCPUs (AMD EPYC, Intel Xeon).", "single points in VASP, in r²SCAN+rVV10, with spin, 6 runs (16 to 56 atoms): 3,690 to 8,770 s each on 32 vCPUs (AMD EPYC, Intel Xeon).", "search over packings with the learned potential PET-MAD-S and D3, 2 runs (30 to 34 atoms): 150 to 188 s each on 16 vCPUs (AMD EPYC)."]}